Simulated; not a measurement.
{"formula": "K2CuH2F8", "space_group": "P2_1/c", "property": "orbital make-up of the electronic states", "method": {"name": "r²SCAN, with Löwdin's projections of the states", "program": "our DFT code", "known_error": "In our tests on 61 crystals, our DFT code and VASP agreed within 0.05 eV on a centre and 1 point on a share nine times in ten, but another choice of orbitals often changes a share by 10 to 60% of itself, and typically moves a centre by 0.1 eV, or by 0.3 for an early metal's d and 0.7 for a metal's p."}, "notes": ["Our DFT code projects the states on free atoms' orbitals, made orthogonal by Löwdin's method, and our own script averages over energy, so counts and shares are approximate.", "A shell's centre is the mean energy of the middle 80% of its filled states, over all its element's atoms, and its marks are the means around their 10% and 90% points. Its count includes its share of the bonds, so a formally empty shell has one too.", "What a shell has below the lowest energy that is counted, as in the 2s bands of N, O and F, is left out, so its count can be short.", "Energies are from the valence-band top, and states are counted down to −12 eV, or −17 for K 3p. A shell may have gaps between its marks, so its centre is a mean and needn't be a level. Weight in a distant band can pull a mark far out, and the centre too.", "The shares of the highest filled and the lowest empty state are means over any states that are degenerate with them. Those within 0.3 eV can differ, since a flatter band nearby can outweigh that state.", "The rest of the states lies in shells that aren't named, such as most elements' outer s, or in no orbital, as between the atoms. Most metals' empty p shells aren't projected on, so their neighbours' counts and shares take in part of that weight.", "The remaining notes are on the crystal's structure and ground state.", "r²SCAN can choose the wrong magnetic order, or give one to a crystal that really has none."], "caution": "The crystal's structure or ground state is in some doubt; see the notes after the results.", "values": {"filled_shells": {"K 3p": {"electrons_per_atom": 6.0, "centre_eV": -9.22, "lower_mark_eV": -9.3, "upper_mark_eV": -9.2}, "Cu 3d": {"electrons_per_atom": 8.5, "centre_eV": -4.06, "lower_mark_eV": -5.5, "upper_mark_eV": -1.0}, "H 1s": {"electrons_per_atom": 0.3, "centre_eV": -5.47, "lower_mark_eV": -5.7, "upper_mark_eV": -4.7}, "F 2p": {"electrons_per_atom": 5.6, "centre_eV": -1.88, "lower_mark_eV": -4.8, "upper_mark_eV": -0.7}}, "shares_within_0.3_eV_of_the_valence_band_top_percent": {"F 2p": 70, "Cu 3d": 28, "the rest": 2}, "shares_within_0.3_eV_of_the_conduction_band_bottom_percent": {"F 2p": 64, "Cu 3d": 34, "the rest": 2}, "shares_of_the_highest_filled_state_percent": {"F 2p": 71, "Cu 3d": 27, "the rest": 2}, "shares_of_the_lowest_empty_state_percent": {"F 2p": 63, "Cu 3d": 34, "the rest": 3}, "other_spins_edge_below_the_valence_band_top_eV": 0.45, "other_spins_edge_above_the_conduction_band_bottom_eV": 0.51, "top_and_bottom_have_opposite_spins": false}, "structure": {"cell": {"a": 5.184, "b": 8.037, "c": 8.315, "beta": 92.65}, "sites": [["K", "4e", 0.4226, 0.1845, 0.7112], ["Cu", "2a", 0, 0, 0], ["H", "4e", 0.1374, 0.6706, 0.0536], ["F", "4e", 0.0932, 0.2291, 0.9608], ["F", "4e", 0.1647, 0.0079, 0.1921], ["F", "4e", 0.2855, 0.5668, 0.4123], ["F", "4e", 0.3007, 0.6098, 0.0613]], "relaxed_in": "r²SCAN", "starting_structure": "a guess, made by putting other elements into another crystal's structure, and relaxing or resizing it with learned potentials"}, "ground_state": {"method": "r²SCAN", "program": "our DFT code", "energy_above_hull_meV_per_atom": 0, "magnetic_order": "ferromagnetic", "kind_of_order_is_decided_in_this_method": false}, "notes_on_the_results": {"notes": ["The highest energy at which K 3p holds most of the states is −9.16 eV, and the next band begins 3.30 eV above that.", "The remaining notes are on the crystal's structure and ground state.", "The magnetic order is undecided, since the lowest states are too close to rank with confidence.", "Without a U, the gap in r²SCAN of a compound with moments on an open d shell can be several times too narrow."]}, "run_times": {"this_property": ["Our DFT code, r²SCAN single point with density of states (26 atoms, 96 k-points, 539-point k-mesh for the density of states, spin-polarised): 92 s on 16 vCPUs (AMD EPYC)."]}}